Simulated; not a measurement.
{"material": "Fm-3m NaBr(110) on P4/mmm K₂PdCl₄(201)", "family": "junctions of semiconductors and insulators", "design": {"substrate": "K2PdCl4", "film": "NaBr", "fit": 1}, "method": "One abrupt interface between two stoichiometric slabs in vacuum, at 0 K, with the film strained to the substrate. Indices are on the axes of each space group's standard setting. Each crystal was relaxed beforehand in r²SCAN+rVV10 in VASP. The learned potential PET-MAD ranked its faces and endings, and with D3 chose the arrangement, and but for magnetic metals and some other magnets set the film's thinning and inner displacements and each slab's far face, which DFT holds as they are. r²SCAN+rVV10 in our DFT code (PAW, 480 eV, dipole correction) relaxed up to 6 Å on each side of the interface, and the same atoms of each slab alone, for up to three pairs of endings. The values are those of the pair with the highest work of separation less the cost of its two cuts, which is the potential's less what the bare slabs gain in DFT. Band edges are those of the unstrained bulk crystals in HSE06, plus any spin–orbit shift from r²SCAN in VASP, lined up by the atoms' potentials in each slab's middle, and followed to the interface along any field there.", "check_against_measurements": {"summary": "The valence offsets were compared with published measurements on 103 pairs, whatever face was measured, and the conduction offsets on 40, many of them derived from measured gaps. They were 0.91 and 0.93 eV off (root mean square). Half of the valence offsets were within 0.38 eV, but 19 missed by over 1 eV, and the worst by 3.9 eV. Sorted afterwards, those with a face that is said to be made neutral by a partly filled plane, or with a warning of a field, did no better than predicting no change, and those with a gap of over 6 eV were about 1.2 eV off. The work and the dipole are unchecked. About a fifth of the library was added after this comparison: most of its magnets, ordered alloys and semimetals, every crystal of over 24 atoms, and those with Pr, Nd or a noble gas.", "properties": {"valence offset": {"bar": "missed, with a mean error in a change of 0.92 eV, against a bar of 0.35 and 1.76 for predicting no change", "least_change_taken_as_resolved": "0.95 eV"}, "conduction offset": {"bar": "missed, with a mean error in a change of 0.70 eV, against a bar of 0.35 and 1.42 for predicting no change", "least_change_taken_as_resolved": "0.95 eV"}}}, "known_limit": "Our DFT code often warns that a k-mesh, which is shifted off Γ, lacks the crystal's symmetry. For 107 bulk crystals with that warning, the HSE06 gaps were within 0.1 eV of VASP's. Its effect on the slabs is untested.", "warnings": ["Nothing tests how far the two crystals would react in time, or whether this interface could be grown. Other faces, endings or oxygen contents can give very different values."], "caution": "Some of these results are doubtful; see the notes after them.", "substrate": {"formula": "K2PdCl4", "space_group": "P4/mmm", "lattice_lengths_A": [7.004, 7.004, 4.011], "face": "(201)", "cells_in_the_ending": 1, "outer_planes_before_relaxing": "KCl₂, Pd at 1.3 Å, K₂Cl₄ at 2.6 Å (the cut goes through a plane of K₂Cl₄, and leaves it partly filled, with KCl₂)", "on_the_relaxed_bare_face": "each element's outermost atom lies at a depth of 0.0 Å for Cl, 0.0 Å for K and 1.3 Å for Pd", "hse06_gap_eV": 3.05, "r2scan_rvv10_gap_without_spin_orbit_coupling_eV": 1.65, "spin_orbit_coupling_included": true, "bare_ionisation_energy_eV": 6.77, "bare_electron_affinity_eV": 3.73}, "film": {"formula": "NaBr", "space_group": "Fm-3m", "lattice_lengths_A": [5.89, 5.89, 5.89], "face": "(110)", "cells_in_the_ending": 1, "outer_planes_before_relaxing": "NaBr, NaBr at 2.1 Å", "on_the_relaxed_bare_face": "each element's outermost atom lies at a depth of 0.0 Å for Br and 0.2 Å for Na", "note": "The lattice lengths are the unstrained crystal's, and the bare levels the strained film's.", "hse06_gap_eV": 5.34, "r2scan_rvv10_gap_without_spin_orbit_coupling_eV": 5.01, "spin_orbit_coupling_included": true, "bare_ionisation_energy_eV": 6.97, "bare_electron_affinity_eV": 1.63}, "fit": "3 cells of NaBr(110) on 1 of K₂PdCl₄(201), with [1-1-2] along [010], in 74.6 Å² and 103 atoms; the film is strained by +4.4% and −2.9% in the plane and −0.6% along its normal", "values": {"valence_offset_eV": -0.02, "conduction_offset_eV": 2.27, "work_of_separation_J_per_m2": 0.23, "shortest_distance_across_A": 2.77, "interface_dipole_eV": 0.18, "alignment": "between types I and II, as the two valence edges are nearly level"}, "standard_errors": {}, "definitions": {"valence_offset_eV": "The film's valence edge less the substrate's.", "conduction_offset_eV": "The film's conduction edge less the substrate's.", "work_of_separation_J_per_m2": "The energy to part the interface into two relaxed slabs, with the film still strained.", "shortest_distance_across_A": "The shortest distance between an atom of the substrate and one of the film.", "interface_dipole_eV": "How far joining raises the film's levels against the substrate's, from where a common vacuum level puts them."}, "search": ["the learned potential PET-MAD, with D3's dispersion, relaxed 32 placings, and has a work of separation of 0.29 J/m² for this one", "K₂PdCl₄ ends, before relaxing and in one cell of its face, in KCl₂, Pd at 1.3 Å, K₂Cl₄ at 2.6 Å (the cut goes through a plane of K₂Cl₄, and leaves it partly filled, with KCl₂)", "NaBr ends, before relaxing and in one cell of its face, in NaBr, NaBr at 2.1 Å"], "other_endings": [], "bonding": "shortest distance across 2.77 Å (Na–Cl, the film's atom first); contacts within 1.17 times their covalent radii and 0.7 Å of both atoms' shortest: Na–Cl 4.0 per nm² at 2.77–2.98 Å, Br–K 2.7 per nm² at 3.12–3.29 Å", "structure": {"cell_A": [[7.004, 0.0, 0.0], [0.0, 10.65, 0.0], [0.0, 0.0, 50.4]], "symbols": "K Cl Cl Pd Cl Cl K K Cl Cl Pd Cl Cl K K Cl Cl Pd Cl Cl K K Cl Cl Pd Cl Cl K K Cl Cl Pd Cl Cl K K Cl Cl Pd Cl Cl K K Cl Cl Pd Cl Cl K Na Br Na Br Na Br Na Br Na Br Na Br Na Br Na Br Na Br Na Br Na Br Na Br Na Br Na Br Na Br Na Br Na Br Na Br Na Br Na Br Na Br Na Br Na Br Na Br Na Br Na Br Na Br", "substrate_atoms": 49, "positions_from_the_learned_potential_A": [[3.49, 8.86, 6.69], [1.61, 6.54, 6.68], [5.38, 6.55, 6.67], [7.0, 7.6, 7.92], [5.34, 8.73, 9.12], [1.64, 8.73, 9.13], [3.5, 5.93, 9.21], [7.0, 0.78, 9.47], [1.65, 3.36, 9.39], [5.35, 3.36, 9.39], [7.0, 4.45, 10.59], [5.36, 5.57, 11.8], [1.64, 5.57, 11.8], [3.5, 2.99, 11.95], [7.0, 8.27, 11.92], [1.65, 0.35, 12.05], [5.35, 0.35, 12.05], [0.0, 1.44, 13.27], [5.37, 2.51, 14.5], [1.64, 2.51, 14.5], [3.5, 10.58, 14.59], [0.0, 5.25, 14.59], [1.64, 7.99, 14.67], [5.37, 7.99, 14.67], [0.0, 9.06, 15.91], [5.37, 10.14, 17.14], [1.64, 10.14, 17.14], [3.5, 7.55, 17.22], [0.0, 2.23, 17.22], [1.64, 4.97, 17.31], [5.37, 4.97, 17.31], [0.0, 6.04, 18.54], [5.36, 7.11, 19.78], [1.65, 7.14, 19.76], [3.45, 4.53, 19.86], [6.97, 9.87, 19.88], [1.61, 1.99, 20.06], [5.35, 1.96, 20.0], [6.95, 3.08, 21.25], [5.25, 4.19, 22.4], [1.56, 4.18, 22.52], [3.56, 1.34, 22.6], [0.08, 6.86, 22.42], [1.63, 9.59, 22.51], [5.36, 9.31, 22.69], [6.97, 10.54, 23.8], [5.33, 0.57, 25.27], [1.45, 1.38, 24.82], [6.46, 3.66, 25.06], [2.18, 4.76, 43.5], [4.52, 2.98, 43.73], [5.69, 4.76, 41.72], [3.35, 6.53, 41.6], [2.18, 4.76, 39.53], [4.52, 2.99, 39.57], [5.68, 4.76, 37.49], [3.35, 6.54, 37.49], [2.18, 4.76, 35.42], [4.51, 2.99, 35.42], [5.68, 4.76, 33.35], [3.35, 6.54, 33.35], [2.2, 4.74, 31.28], [4.5, 2.96, 31.27], [5.62, 4.79, 29.14], [3.4, 6.58, 29.34], [2.15, 5.02, 27.45], [4.22, 3.22, 27.19], [4.52, 8.31, 43.5], [6.86, 6.53, 43.73], [1.02, 8.31, 41.72], [5.69, 10.08, 41.6], [4.51, 8.31, 39.53], [6.85, 6.54, 39.57], [1.01, 8.31, 37.49], [5.68, 10.09, 37.49], [4.51, 8.31, 35.42], [6.85, 6.54, 35.42], [1.01, 8.31, 33.35], [5.68, 10.09, 33.35], [4.52, 8.35, 31.28], [6.85, 6.5, 31.26], [1.03, 8.23, 29.25], [5.76, 10.06, 29.21], [4.88, 8.76, 26.75], [6.8, 6.46, 26.79], [6.85, 1.21, 43.5], [2.19, 10.08, 43.73], [3.36, 1.21, 41.72], [1.02, 2.98, 41.6], [6.85, 1.21, 39.53], [2.18, 10.09, 39.57], [3.35, 1.21, 37.49], [1.01, 2.99, 37.49], [6.85, 1.21, 35.42], [2.18, 10.09, 35.42], [3.35, 1.21, 33.35], [1.01, 2.99, 33.35], [6.85, 1.22, 31.27], [2.18, 10.12, 31.31], [3.38, 1.17, 29.09], [0.91, 2.99, 29.11], [0.24, 0.88, 27.23], [2.34, 9.72, 27.32]], "relaxed_positions_A": [[3.49, 8.86, 6.69], [1.61, 6.54, 6.68], [5.38, 6.55, 6.67], [7.0, 7.6, 7.92], [5.34, 8.73, 9.12], [1.64, 8.73, 9.13], [3.5, 5.93, 9.21], [7.0, 0.78, 9.47], [1.65, 3.36, 9.39], [5.35, 3.36, 9.39], [7.0, 4.45, 10.59], [5.36, 5.57, 11.8], [1.64, 5.57, 11.8], [3.5, 2.99, 11.95], [7.0, 8.27, 11.92], [1.65, 0.35, 12.05], [5.35, 0.35, 12.05], [0.0, 1.44, 13.27], [5.37, 2.51, 14.5], [1.64, 2.51, 14.5], [3.5, 10.58, 14.59], [0.0, 5.25, 14.59], [1.64, 7.99, 14.67], [5.37, 7.99, 14.67], [0.0, 9.06, 15.91], [5.37, 10.14, 17.14], [1.64, 10.14, 17.14], [3.5, 7.55, 17.22], [0.0, 2.23, 17.22], [1.64, 4.97, 17.31], [5.37, 4.97, 17.31], [0.0, 6.04, 18.54], [5.37, 7.11, 19.78], [1.64, 7.14, 19.75], [3.45, 4.53, 19.86], [6.96, 9.87, 19.9], [1.6, 1.99, 20.04], [5.35, 1.97, 19.99], [6.96, 3.09, 21.23], [5.27, 4.2, 22.38], [1.58, 4.17, 22.49], [3.57, 1.35, 22.61], [0.11, 6.87, 22.48], [1.63, 9.62, 22.48], [5.35, 9.31, 22.67], [6.95, 10.55, 23.78], [5.32, 0.57, 25.25], [1.43, 1.38, 24.79], [6.46, 3.65, 25.05], [2.19, 4.76, 43.5], [4.53, 2.99, 43.74], [5.7, 4.77, 41.73], [3.36, 6.53, 41.6], [2.19, 4.76, 39.53], [4.52, 2.99, 39.58], [5.69, 4.76, 37.49], [3.36, 6.54, 37.49], [2.19, 4.76, 35.42], [4.52, 2.99, 35.42], [5.69, 4.76, 33.35], [3.36, 6.54, 33.35], [2.2, 4.74, 31.3], [4.5, 2.96, 31.26], [5.62, 4.78, 29.14], [3.41, 6.59, 29.31], [2.15, 5.0, 27.46], [4.23, 3.21, 27.18], [4.53, 8.31, 43.5], [6.87, 6.54, 43.74], [1.03, 8.32, 41.73], [5.7, 10.08, 41.6], [4.52, 8.31, 39.53], [6.86, 6.54, 39.58], [1.02, 8.31, 37.49], [5.69, 10.09, 37.49], [4.52, 8.31, 35.42], [6.86, 6.54, 35.42], [1.02, 8.31, 33.35], [5.69, 10.09, 33.35], [4.53, 8.35, 31.3], [6.86, 6.5, 31.24], [1.05, 8.25, 29.26], [5.77, 10.06, 29.21], [4.87, 8.71, 26.81], [6.81, 6.45, 26.73], [6.86, 1.21, 43.5], [2.2, 10.09, 43.74], [3.37, 1.22, 41.73], [1.03, 2.98, 41.6], [6.86, 1.21, 39.53], [2.19, 10.09, 39.58], [3.36, 1.21, 37.49], [1.02, 2.99, 37.49], [6.86, 1.21, 35.42], [2.19, 10.09, 35.42], [3.36, 1.21, 33.35], [1.02, 2.99, 33.35], [6.86, 1.22, 31.29], [2.19, 10.12, 31.3], [3.38, 1.16, 29.1], [0.91, 2.98, 29.1], [0.22, 0.88, 27.24], [2.33, 9.73, 27.29]], "largest_force_eV_per_A": 0.045}, "notes_on_the_results": {"warnings": ["K₂PdCl₄'s bare levels, and so the dipole, are those of its partly filled plane, and may be far from a real surface's. So may the line-up, where the crystals hardly bond."]}, "run_times": ["structure search with the learned potential PET-MAD and D3 (103 atoms): 141 s on 16 vCPUs (Intel Xeon).", "r²SCAN+rVV10 potentials and edges of a bulk crystal in our DFT code, 2 runs (2 to 7 atoms): 4 to 6 s each on 16 vCPUs (AMD EPYC, Intel Xeon).", "HSE06 band edges of a bulk crystal in our DFT code, 2 runs (2 to 7 atoms): 5 to 6 s each on 16 vCPUs (AMD EPYC).", "r²SCAN+rVV10 relaxation of a slab in our DFT code, 3 runs (49 to 103 atoms): 23 to 120 s each on 16 vCPUs (AMD EPYC, Intel Xeon).", "r²SCAN+rVV10 single point of a slab in our DFT code, 3 runs (49 to 103 atoms): 15 to 79 s each on 16 vCPUs (AMD EPYC)."]}